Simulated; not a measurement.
{"film": "amorphous InGaZnO₄ (cooled at 3 K/ps)", "defect": "one H in an oxygen vacancy", "series": "Single H atoms in oxygen vacancies in amorphous InGaZnO₄ (cooled at 3 K/ps), from site to site", "method": "Plane-wave PAW DFT in our DFT code, at the one k-point (¼, ¼, ¼) and at the film's own fixed lattice. r²SCAN found the structures, with the middle of a smooth cutoff at 330 eV in the searches and then at 540 eV. HSE06, DD-PBE0 and HISS are single points at those structures, at 510 eV. DD-PBE0 has 1/ε∞ = 0.275 of exact exchange, by the film's calculated ε∞, and HISS is a double range-separated hybrid. An even number of electrons was relaxed without spin, and then tested for a lower magnetic state in r²SCAN, but in the hybrids only at saddles with a narrow gap. \"HSE06, relaxed\" is no single point, but has each structure converged again in HSE06. At each charge DFT relaxed starting structures about the site, and for a full shell that stayed there a learned potential proposed more. The lowest form at the site was taken, which needn't be the lowest in the cell. Where hops were searched, it then settled, step by step, into any lower minimum that it reaches with its electrons kept, either over less than 0.2 eV or, if that minimum is no hop away, by a way no higher than its lowest hop. Values are for the settled form unless they say otherwise. Only forms with the H on metal were searched, and a hydroxyl beside trapped electrons may lie lower. Further electrons count as the defect's if a metal within 4.2 Å of the H has a good share of them, so their trap may be a new bond beside it. Some starts at −1 moved metals or an O by 1 to 3 Å to make room for one, and how fast such a form arises is unknown. The learned potential followed up only the first round of those starts, and only where that gave a new or lower form. A hop moves an O or H by over 1.5 Å to another site, or changes what an H is bonded to. It keeps any trapped electrons at every minimum and saddle on its way, and in r²SCAN has a barrier back of at least 0.15 eV. Its barrier is r²SCAN's highest saddle over the start, with no zero-point energy or correction for images. Where it has several, those within 0.1 eV of that one were tested too, and some lower ones, as where its prefactor is large. Its rate adds the waiting time over any of them that lengthens the wait by a quarter or more in some method. An untested one may still be the slowest. A rate is along that one way, and counts no time in any minimum but the start. A hop's end may fall further. A single hop may be undone, so these aren't the activation energies of diffusion. Climbing-image nudged elastic bands (NEBs) ran towards the likeliest neighbouring minima. A saddle was sought at each hump, and any that converged was relaxed down both sides, until saddles, or NEBs with no hump, joined the two ends, or a few rounds had run. The lowest hops found are given, with each sort of end in turn. Rates are from harmonic transition-state theory with quantum modes and no thermal expansion, times Skodje and Truhlar's tunnelling factor for a parabolic barrier. A prefactor is one saddle's rate divided by exp(−barrier/kT), so it includes the zero-point energy, which the barrier leaves out. Every method's rate has r²SCAN's prefactor, in which any other mode within 15 cm⁻¹ of zero counts as 15. The modes are the whole cell's, at the lower cutoff. Structures and charges are r²SCAN's. In, Ga and Zn count as bonded to O within 2.65, 2.35 and 2.5 Å, and to H within 2.45, 2.2 and 2.25. A bond to O is broken or made if it passes that by 0.15 Å on both sides. Coordinates are in Å from the O, the vacant site, the H or the middle of two H.", "film's_making": "The film is modelled by 8 cubic, periodic and stoichiometric cells of 168 atoms, with no surface and no hydrogen of their own. A learned potential cooled each from a melt, at 3 K/ps from 1,900 to 700 K, at no pressure. r²SCAN relaxed the cells to zero pressure, though a cube keeps a shear stress of about 1 GPa, and aged them: it put a vacancy (neutral, and +2) or a proton at each O, or a hydride beside each metal atom, relaxed, undid that and relaxed again, and kept any form that was over 0.04 eV lower with no O–O or metal–metal bond. A wider search can still find lower ones. A sputtered or ALD film isn't made so, and its structure may differ.", "known_errors": "At 34 sites r²SCAN's search was repeated with twice the effort and another seed. Of their 50 lowest barriers, 37 stayed within 0.05 eV. The rest moved by a median of 24%, and three several-fold, mostly as the defect began in another form. At the full cutoff and with opposite finite differences, 12 hops' r²SCAN prefactors moved by 0.08 of a decade (root mean square; 20%), but the harmonic approximation itself wasn't tested. Converged again in cells eight times as large, in r²SCAN at the lower cutoff, 61 barriers moved by 0.10 eV (root mean square; 12% of their mean), and most where the defect rearranges the film widely. Nine more had saddles whose filled level lay over r²SCAN's conduction edge or within 0.3 eV of it, and at least four of those ionised. Even with their electrons kept at the defect, the nine fell by 25% on average (17% in HSE06 at those structures), and two by over 75%. At the same structures, 31 r²SCAN barriers differed in VASP by 0.05 eV (root mean square; 6%). Against the RPA at the same structures, 36 barriers of defects with H were on average 12% lower in r²SCAN, and 7 to 8% in HSE06 and DD-PBE0, while HISS's scattered by 12%. For 24 of bare vacancies, the root mean square difference was 5% in HSE06 and DD-PBE0, 10% in r²SCAN and 14% in HISS.", "lab_check": "We found no measured barrier or rate that is known to be this defect's, so these values are unchecked. Models of films' anneals and transistors' drift that were built on like calculations have missed their tests against measurements.", "cell": {"atoms": "In24 Ga24 Zn24 O96", "side_Å": 12.8, "film's_density_g/cm³": 5.88}, "site": "cell 8, site 93 (In2GaZn), an O that was chosen at random, apart from its cell's others", "charges": [{"charge": "+1", "start": {"vacant_O_site_in_the_perfect_film": {"its_metals_(and_how_many_O_each_has)": "Ga at 1.85 Å (4 O), Zn at 1.96 Å (4 O), In at 2.16 Å (5 O), In at 2.38 Å (6 O)", "Bader_charge_e": -1.3, "electron's_potential_energy_over_the_mean_at_O_eV": -0.63}, "hydrogen_is": "H on metal", "hydrogen": [{"nearest_O_Å": 2.63, "its_metals": "Ga at 1.68 Å (3 O), Zn at 1.76 Å (3 O)", "Bader_charge_e": -0.48}]}, "search": "36 relaxations at neighbouring places, 34 NEBs and 45 saddles", "hops": [{"hop": "H moves among the metals", "saddles_on_the_way": 1, "H_moves_Å": [2.28], "film's_change": {"furthest_move": "O by 2.10 Å", "move_over_0.5_Å": "2 O, 1 Ga and 1 In", "bonds_broken": "3 In–O and 1 Zn–O", "bonds_made": "2 In–O, 1 Ga–O and 1 Zn–O"}, "saddle": {"its_unstable_mode_moves_most": "H", "hydrogen": [{"nearest_O_Å": 2.335, "its_metals": "Ga at 1.71 Å (4 O), In at 2.21 Å (5 O), Zn at 2.22 Å (4 O)", "Bader_charge_e": -0.46}], "atoms_within_3.5_Å_of_the_moving_H_xyz": "H 0.00 0.00 0.00; Ga 1.31 -0.51 0.97; In -0.82 -1.16 -1.69; Zn -0.23 1.77 1.33; O -0.04 -0.23 2.32; O 2.16 -0.27 -0.85; O -0.34 1.36 -2.03; Zn 1.53 1.47 -1.40; O -2.00 -1.60 -0.07; In -2.03 -0.61 1.74; O 1.32 2.65 0.18; O -1.67 2.62 0.42; O 2.21 -2.01 1.41; O 2.64 0.53 1.95; Ga -1.63 2.55 -1.47", "imaginary_wavenumber_cm⁻¹": 210}, "end": {"hydrogen_is": "H on metal", "hydrogen": [{"nearest_O_Å": 2.428, "its_metals": "Ga at 1.73 Å (4 O), In at 1.85 Å (4 O)", "Bader_charge_e": -0.47}]}, "end_over_the_start_eV": {"r²SCAN": 0.17, "HSE06": 0.1, "DD-PBE0": 0.08, "HISS": -0.04, "HSE06, relaxed": 0.1}, "barrier_eV": {"r²SCAN": 0.69, "HSE06": 0.77, "DD-PBE0": 0.8, "HISS": 0.93, "HSE06, relaxed": 0.78}, "barrier's_range_across_methods": {"eV": 0.24, "percent_of_their_mean": 30}, "zero-point_change_eV": -0.06, "rates": {"100 °C": {"prefactor_THz": 18.0, "log10_of_the_rate_per_second": {"r²SCAN": 3.9, "HSE06": 2.8, "DD-PBE0": 2.5, "HISS": 0.7, "HSE06, relaxed": 2.7}, "range_in_decades": 3.3, "H's_rate_over_D's": 1.3}, "250 °C": {"prefactor_THz": 14.0, "log10_of_the_rate_per_second": {"r²SCAN": 6.5, "HSE06": 5.7, "DD-PBE0": 5.5, "HISS": 4.1, "HSE06, relaxed": 5.6}, "range_in_decades": 2.3, "H's_rate_over_D's": 1.2}, "400 °C": {"prefactor_THz": 12.0, "log10_of_the_rate_per_second": {"r²SCAN": 7.9, "HSE06": 7.3, "DD-PBE0": 7.1, "HISS": 6.1, "HSE06, relaxed": 7.2}, "range_in_decades": 1.8, "H's_rate_over_D's": 1.2}}}, {"hop": "from H on metal to a hydroxyl", "saddles_on_the_way": 1, "H_moves_Å": [2.44], "film's_change": {"furthest_move": "O by 1.23 Å", "move_over_0.5_Å": "1 O and 1 In", "bonds_broken": "2 In–O and 1 Zn–O", "bonds_made": "2 In–O and 1 Zn–O"}, "saddle": {"its_unstable_mode_moves_most": "H", "hydrogen": [{"nearest_O_Å": 1.418, "next_O_Å": 2.6, "between_those_O_Å": 3.04, "nearest_O's_metals": "Ga at 1.93 Å (4 O), Zn at 1.98 Å (4 O), In at 2.33 Å (5 O)", "its_metals": "Ga at 1.74 Å (3 O), In at 2.42 Å (5 O)", "Bader_charge_e": -0.04}], "atoms_within_3.5_Å_of_the_moving_H_xyz": "H 0.00 0.00 0.00; O 0.68 -0.35 -1.19; Ga 0.06 -0.44 1.69; Zn 0.44 1.58 -1.58; Zn -1.21 1.79 0.92; In -1.49 -1.15 -1.52; O 1.09 -1.92 1.38; O 0.32 2.71 0.03; O 1.60 0.57 2.14; O -1.45 1.30 -2.03; Ga 2.37 -1.17 -1.65; Ga 1.55 2.33 1.49; O -2.90 -1.47 -0.07; O -1.13 -0.94 2.94", "imaginary_wavenumber_cm⁻¹": 1245}, "end": {"hydrogen_is": "a hydroxyl", "hydrogen": [{"nearest_O_Å": 0.994, "next_O_Å": 1.72, "between_those_O_Å": 2.71, "nearest_O's_metals": "Ga at 1.91 Å (4 O), Zn at 1.96 Å (4 O)", "Bader_charge_e": 0.62}], "trapped_electrons": {"of_the_highest_filled_level": "Ga with 3 O has 13% (and gains 0.65 e), Zn with 3 O has 11% (and gains 0.31 e), In with 4 O has 7% (and gains 0.30 e)", "closest_of_those_metals": "Ga–Zn at 2.60 Å, against 3.13 in the perfect film"}}, "end_over_the_start_eV": {"r²SCAN": -0.68, "HSE06": -0.68, "DD-PBE0": -0.65, "HISS": -0.5, "HSE06, relaxed": -0.68}, "barrier_eV": {"r²SCAN": 1.2, "HSE06": 1.3, "DD-PBE0": 1.35, "HISS": 1.56, "HSE06, relaxed": 1.29}, "barrier's_range_across_methods": {"eV": 0.36, "percent_of_their_mean": 27}, "zero-point_change_eV": -0.09, "rates": {"100 °C": {"prefactor_THz": 360.0, "log10_of_the_rate_per_second": {"r²SCAN": -1.7, "HSE06": -3.0, "DD-PBE0": -3.6, "HISS": -6.6, "HSE06, relaxed": -2.9}, "range_in_decades": 4.8, "H's_rate_over_D's": 3.7}, "250 °C": {"prefactor_THz": 120.0, "log10_of_the_rate_per_second": {"r²SCAN": 2.5, "HSE06": 1.5, "DD-PBE0": 1.1, "HISS": -1.0, "HSE06, relaxed": 1.6}, "range_in_decades": 3.5, "H's_rate_over_D's": 2.1}, "400 °C": {"prefactor_THz": 76.0, "log10_of_the_rate_per_second": {"r²SCAN": 4.9, "HSE06": 4.1, "DD-PBE0": 3.8, "HISS": 2.2, "HSE06, relaxed": 4.2}, "range_in_decades": 2.7, "H's_rate_over_D's": 1.8}}}, {"hop": "from H on metal to a hydroxyl", "saddles_on_the_way": 1, "H_moves_Å": [3.24], "film's_change": {"furthest_move": "O by 1.20 Å", "move_over_0.5_Å": "1 O", "bonds_broken": "1 In–O", "bonds_made": "1 Zn–O"}, "saddle": {"its_unstable_mode_moves_most": "H", "hydrogen": [{"nearest_O_Å": 1.379, "next_O_Å": 2.75, "between_those_O_Å": 3.26, "nearest_O's_metals": "In at 2.02 Å (5 O), In at 2.07 Å (5 O)", "its_metals": "Zn at 1.87 Å (3 O), Ga at 1.89 Å (3 O), In at 2.28 Å (5 O), In at 2.38 Å (5 O)", "Bader_charge_e": -0.05}], "atoms_within_3.5_Å_of_the_moving_H_xyz": "H 0.00 0.00 0.00; O -0.91 -0.92 -0.47; Zn 0.23 1.80 0.45; Ga 1.41 -0.37 1.21; In -1.66 -0.62 1.43; In 0.32 -1.15 -2.07; O 0.33 -0.98 2.55; O 2.30 -0.36 -1.82; O 0.11 1.40 -2.60; O -1.27 2.75 -0.25; O 2.43 -1.83 0.76; Zn 1.99 1.53 -2.01; O 1.77 2.74 -0.48; O -1.50 1.01 2.85; O 3.00 0.61 1.57; O 1.11 2.58 2.02", "imaginary_wavenumber_cm⁻¹": 1200}, "end": {"hydrogen_is": "a hydroxyl", "hydrogen": [{"nearest_O_Å": 0.979, "next_O_Å": 2.37, "between_those_O_Å": 3.3, "nearest_O's_metals": "Zn at 2.09 Å (4 O), In at 2.19 Å (5 O), In at 2.35 Å (4 O)", "Bader_charge_e": 0.59}], "trapped_electrons": {"in_a_bond_whose_level_is_mixed_with_r²SCAN's_highest_valence_state,_or_lies_under_it": "In with 4 O (and gains 0.42 e), Ga with 3 O (and gains 0.62 e)", "closest_of_those_metals": "In–Ga at 2.81 Å, against 3.26 in the perfect film"}}, "end_over_the_start_eV": {"r²SCAN": -0.25, "HSE06": -0.26, "DD-PBE0": -0.24, "HISS": -0.1, "HSE06, relaxed": -0.26}, "barrier_eV": {"r²SCAN": 1.58, "HSE06": 1.6, "DD-PBE0": 1.62, "HISS": 1.75, "HSE06, relaxed": 1.6}, "barrier's_range_across_methods": {"eV": 0.17, "percent_of_their_mean": 10}, "zero-point_change_eV": -0.07, "rates": {"100 °C": {"prefactor_THz": 200.0, "log10_of_the_rate_per_second": {"r²SCAN": -7.1, "HSE06": -7.3, "DD-PBE0": -7.6, "HISS": -9.4, "HSE06, relaxed": -7.3}, "range_in_decades": 2.3, "H's_rate_over_D's": 3.5}, "250 °C": {"prefactor_THz": 77.0, "log10_of_the_rate_per_second": {"r²SCAN": -1.4, "HSE06": -1.5, "DD-PBE0": -1.8, "HISS": -3.0, "HSE06, relaxed": -1.5}, "range_in_decades": 1.6, "H's_rate_over_D's": 2.1}, "400 °C": {"prefactor_THz": 53.0, "log10_of_the_rate_per_second": {"r²SCAN": 1.9, "HSE06": 1.8, "DD-PBE0": 1.6, "HISS": 0.6, "HSE06, relaxed": 1.8}, "range_in_decades": 1.3, "H's_rate_over_D's": 1.8}}}]}], "note_on_the_runs": "A run of rough relaxations has up to four, with the time of all and the steps of the longest.", "run_times": ["rough r²SCAN relaxations of a search, in our DFT code, 9 runs (168 atoms): 234 to 504 s each on 8 vCPUs (AMD EPYC, Intel Xeon).", "rough r²SCAN bands, with their saddles and descents, in our DFT code, 34 runs (168 atoms): 129 to 2,119 s each on 8 vCPUs (AMD EPYC, Intel Xeon).", "r²SCAN saddle search and single point, in our DFT code, 3 runs (168 atoms): 239 to 294 s each on 8 vCPUs (AMD EPYC).", "single points in HSE06, DD-PBE0, HISS, with the search for lower states, in our DFT code, 6 runs (168 atoms): 36 to 79 s each on one H200.", "HSE06 saddle search and single point, in our DFT code, 3 runs (168 atoms): 28 to 31 s each on one H200.", "r²SCAN relaxation and single point, in our DFT code, 3 runs (168 atoms): 237 to 260 s each on 8 vCPUs (AMD EPYC).", "HSE06 relaxation and single point, in our DFT code, 3 runs (168 atoms): 20 to 24 s each on one H200.", "the whole cell's rough r²SCAN force constants, by finite differences, in our DFT code, 4 runs (168 atoms): 179 to 418 s each on one H200."]}